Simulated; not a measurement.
{"property": "ideal shear strength", "host": "WSe2", "host_structure": "2H", "load": "shear on (0 0 0 1) along [1 -1 0 0]", "series": ["Ideal strengths of 2H-WSe2", "The ideal strength of 2H crystals in shear on (0 0 0 1) along [1 -1 0 0]"], "definition": "The crystal's (0 0 0 1) planes, whose normal is z, are sheared evenly towards [1 -1 0 0], which is x, with its atoms and the other five stresses relaxed. The ideal strength is the first peak of the true stress against the engineering strain, along a path that keeps the cell's periodicity and the symmetry that the load leaves. It is an upper bound for a crystal with no defects, and real ones usually fail far below it.", "method": "r²SCAN+rVV10, rev-vdW-DF2 and optB88-vdW each relaxed the crystal and followed its own path, in VASP 6.6.1 (a patched build), in a cell of 6 atoms with 1,024 k-points and Gaussian smearing of 0.1 eV. All values are from plane waves to 600 eV and the PAW datasets W_sv_GW and Se_GW (but Se_sv_GW in rev-vdW-DF2 and Se_sv_GW in optB88-vdW). Stresses were corrected for the basis's Pulay stress. An optimiser of ours relaxed whatever the load's symmetry leaves free, until what was left should change the stress by about 1% or 0.02 GPa, though a point, even the peak, can be some 6% high where the crystal is about to give way. The highest point was then nudged, within that symmetry, and relaxed again more tightly. A fall of under 2% or 0.03 GPa isn't counted as a peak. The peak is the highest calculated point, so its strain can be off by half a step, and its stress can be about 2% low. The runs had no spin. r²SCAN+rVV10's path was tested near its highest stress, and further back if it was unstable there. The test took the phonons by finite displacements (Phonopy), at the 4 wavevectors of a supercell of 24 atoms with 64 k-points, and long waves in every direction from the elastic constants under that stress. It misses instabilities at other wavevectors, and any that has healed by that strain. Wavevectors are in the conventional cell's reciprocal vectors. Gaps are those on the k-mesh. There is no spin–orbit coupling, zero-point motion or temperature.", "known_errors": "On the cases calculated so far, the main method missed its check against published measurements, most of them taken from abstracts or at second hand: a crystal's lowest limit in shear differed from the stress at an indenter's first pop-in by 38% (1.9 GPa) at the median of 22 crystals, and was the higher in 12, and the order was right in 83% of the pairs whose measurements differ by over 30%. In a sample of cases, a finer k-mesh with less smearing moved most peaks by under 1%, but several metals' by up to 7%. Where a curve pauses, the mesh can also decide whether that pause counts as the first peak, and so change the value severalfold. Single points in a second code, our DFT code, on the same structures gave most peak stresses within 2%, and all over 1 GPa within 6%. ", "peak_stress_GPa": {"r2SCAN+rVV10": 0.58, "rev-vdW-DF2": 0.5, "optB88-vdW": 0.42}, "agreement": "The methods span 0.16 GPa, or 32% of their mean size.", "strain_at_the_peak_percent": {"r2SCAN+rVV10": 5.2, "rev-vdW-DF2": 5.2, "optB88-vdW": 4.4}, "how_the_path_ends": {"r2SCAN+rVV10, rev-vdW-DF2 and optB88-vdW": "The stress passes through a smooth peak."}, "earlier_instability": "In r²SCAN+rVV10 no tested phonon or long wave is clearly unstable at a strain of 5.2%, where the stress is 100% of its highest.", "peak_stress_over_modulus_under_this_load_r2SCAN+rVV10": 0.036, "unstrained_crystal": {"space_group": "P6_3/mmc (194)", "conventional_cell_to_which_the_indices_refer": {"r2SCAN+rVV10": {"a_ang": 3.301, "c_ang": 13.171, "gamma": 120.0}, "rev-vdW-DF2": {"a_ang": 3.304, "c_ang": 13.23, "gamma": 120.0}, "optB88-vdW": {"a_ang": 3.328, "c_ang": 13.314, "gamma": 120.0}}, "modulus_under_this_load_from_the_elastic_constants_r2SCAN+rVV10_GPa": 15.9, "the_same_from_a_parabola_through_the_path's_first_three_points_r2SCAN+rVV10_GPa": 15.9, "structure_r2SCAN+rVV10": {"cell_ang": [[2.859, 1.651, 0.0], [-2.859, 1.651, 0.0], [0.0, 0.0, 13.171]], "atoms_ang": ["W -0.953 1.651 3.293", "W 0.953 1.651 9.878", "Se -0.953 1.651 8.212", "Se 0.953 1.651 1.627", "Se 0.953 1.651 4.959", "Se -0.953 1.651 11.544"]}}, "path_r2SCAN+rVV10": {"columns": ["strain_percent", "stress_GPa", "energy_meV_per_atom", "volume_change_percent", "strain_along_z_percent", "the_W–Se_bond_that_stretches_most_ang", "space_between_layers_ang", "gap_eV"], "rows": ["0.0 | 0.0 | 0.0 | 0.0 | 0.0 | 2.531 | 3.254 | 1.13", "1.4 | 0.21 | 0.2 | 0.0 | 0.0 | 2.532 | 3.256 | 1.13", "2.4 | 0.37 | 0.6 | 0.1 | 0.1 | 2.533 | 3.264 | 1.14", "3.0 | 0.42 | 0.9 | 0.2 | 0.2 | 2.533 | 3.27 | 1.14", "3.5 | 0.49 | 1.2 | 0.3 | 0.3 | 2.533 | 3.272 | 1.14", "4.4 | 0.55 | 1.7 | 0.4 | 0.4 | 2.533 | 3.289 | 1.15", "5.2 | 0.58 | 2.4 | 0.6 | 0.6 | 2.534 | 3.312 | 1.16", "6.1 | 0.57 | 3.0 | 0.8 | 0.8 | 2.533 | 3.338 | 1.16", "7.0 | 0.48 | 3.7 | 1.0 | 1.0 | 2.533 | 3.365 | 1.17", "10.5 | -0.1 | 4.5 | 1.1 | 1.1 | 2.531 | 3.396 | 1.18"]}, "tests_of_stability_r2SCAN+rVV10": {"columns": ["strain_percent", "lowest_phonon", "stiffness_of_the_softest_long_wave_GPa"], "rows": ["5.2 | 0.46 THz at Γ | 0.8"]}, "path_rev-vdW-DF2_strain_percent_and_stress_GPa": "0.0 0.0; 1.4 0.19; 3.5 0.42; 4.4 0.47; 5.2 0.5; 6.1 0.49; 7.0 0.42", "path_optB88-vdW_strain_percent_and_stress_GPa": "0.0 0.0; 1.4 0.16; 3.5 0.36; 4.4 0.42; 5.2 0.41; 7.0 0.36", "at_the_highest_stress_r2SCAN+rVV10": {"space_group": "C2/m (12)", "stresses_xx_yy_zz_yz_xz_xy_GPa_tension_positive": [0.0, 0.0, 0.02, 0.0, 0.58, 0.0], "bonds_in_the_cell_with_their_lengths_unstrained_and_here_ang": ["12 W–Se: 2.53 to 2.53"], "structure": {"cell_ang": [[2.858, 1.651, 0.0], [-2.858, 1.651, 0.0], [0.684, 0.0, 13.252]], "atoms_ang": ["W -0.720 1.651 3.322", "W 1.404 1.651 9.930", "Se -0.505 1.651 8.264", "Se 1.182 1.651 1.656", "Se 1.188 1.651 4.988", "Se -0.499 1.651 11.596"]}}, "run_times": ["r²SCAN+rVV10 relaxation of the crystal, in VASP (6 atoms): 1,107 s on 16 vCPUs (AMD EPYC).", "r²SCAN+rVV10 relaxations along the path, in VASP, 5 runs (6 atoms): 808 to 1,518 s each on 16 vCPUs (AMD EPYC).", "r²SCAN+rVV10 phonons and stiffness of the unstrained crystal, in VASP (24 atoms): 2,161 s on 32 vCPUs (AMD EPYC).", "r²SCAN+rVV10 phonons and stiffness of the strained crystal, in VASP (24 atoms): 4,447 s on 32 vCPUs (Intel Xeon).", "rev-vdW-DF2 relaxation of the crystal, in VASP (6 atoms): 1,249 s on 16 vCPUs (AMD EPYC).", "rev-vdW-DF2 relaxations along the path, in VASP, 6 runs (6 atoms): 1,306 to 4,475 s each on 16 vCPUs (AMD EPYC, Intel Xeon).", "optB88-vdW relaxation of the crystal, in VASP (6 atoms): 1,380 s on 16 vCPUs (Intel Xeon).", "optB88-vdW relaxations along the path, in VASP, 6 runs (6 atoms): 1,711 to 6,528 s each on 16 vCPUs (Intel Xeon)."]}